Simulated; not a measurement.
{"formula": "LaZnIn3", "space_group": "I4mm", "property": "relaxed structure and formation energy", "method": {"name": "r²SCAN", "program": "dft", "known_error": "On alloys and other crystals with few anions or none in our tests, it missed measured formation enthalpies by 0.05 eV per atom and volumes by 1.5% on average. Its competing phases and elements may have used any of our builds. Put on one zero, their energies agreed within 0.13 meV per atom in nine of ten, but about one magnetic run in fifty ended in another state."}, "notes": ["A learned potential took the relaxation's first steps, and DFT finished it. No distortion of lower symmetry was looked for, except any that an order of spins or orbitals brings, so the crystal may be unstable against one.", "The hull is built from a list of measured and predicted phases of these elements, in the same method. Most of those were relaxed by a learned potential and then loosely by DFT, which in a few left the potential's cell as it was.", "The states at the Fermi level are averaged over about 0.1 eV.", "A label such as In1 counts that element's sites, in the structure's order.", "The formation energy is relative to double hcp La, hcp Zn and tetragonal In.", "Our list of phases has no other structure of this formula, so none was compared."], "values": {"formation_energy_eV_per_atom": -0.469, "energy_above_hull_meV_per_atom": 30, "cohesive_energy_eV_per_atom": 2.99, "band_gap_eV": 0.0, "states_at_fermi_level_per_eV_per_atom": 0.2, "unenhanced_sommerfeld_coefficient_mJ_per_K2_per_mol_of_atoms": 0.48, "density_g_per_cm3": 7.31, "volume_Å3_per_atom": 24.94, "magnetic_order": "none", "dimensions_of_bonding": 3, "is_polar": true, "nearest_neighbours_Å": {"Zn–In": 2.55, "La–In": 3.5}, "neighbours": {"La": "12 In (4 at 3.50, 4 at 3.61 and 4 at 3.80 Å) and 4 Zn at 3.55 Å", "Zn": "5 In (1 at 2.55 and 4 at 2.72 Å) and 4 La at 3.55 Å", "In1": "1 Zn at 2.55 Å, 4 In at 2.94 Å and 4 La at 3.50 Å", "In2": "2 Zn at 2.72 Å, 6 In (2 at 2.94 and 4 at 3.29 Å) and 4 La (2 at 3.61 and 2 at 3.80 Å) [distorted cuboctahedron]"}, "lowest_mixture_of_other_formulas": [{"formula": "LaZn2In2", "space_group": "I4/mmm", "share_of_atoms": 0.5, "formation_energy_eV_per_atom": -0.514, "structure_is_by_analogy": true}, {"formula": "LaIn3", "space_group": "P6_3/mmc", "share_of_atoms": 0.267, "formation_energy_eV_per_atom": -0.598, "structure_is_by_analogy": true}, {"formula": "LaIn6", "space_group": "P4/nbm", "share_of_atoms": 0.233, "formation_energy_eV_per_atom": -0.353, "structure_is_by_analogy": true}], "energy_above_that_mixture_meV_per_atom": 30}, "structure": {"cell": {"a": 4.652, "c": 11.523}, "sites": [["La", "2a", 0, 0, 0], ["Zn", "2a", 0, 0, 0.3833], ["In", "2a", 0, 0, 0.6045], ["In", "4b", 0, 0.5, 0.2603]], "relaxed_in": "r²SCAN", "before_relaxation": {"source": "a guess, made by putting other elements into a known structure and scaling its cell", "space_group": "I4mm", "cell": {"a": 4.711, "c": 11.807}, "sites": [["La", "2a", 0, 0, 0], ["Zn", "2a", 0, 0, 0.3867], ["In", "2a", 0, 0, 0.6059], ["In", "4b", 0, 0.5, 0.2625]]}}, "notes_on_the_results": {"notes": ["No lower state came from starting with parallel or opposed spins.", "Its electrons could fill whole bands, but these overlap the next by at least 1.05 eV."]}, "run_times": {"relaxation_and_ground_state": ["The learned potential PET-MAD, first guess at the structure, which DFT may not use (5 atoms): 20 s on 4 vCPUs (AMD EPYC).", "r²SCAN single point, 10 runs: from 7 s (5 atoms, 243 k-points, light settings) to 17 s (10 atoms, 128 k-points, spin-polarised, light settings) on 4 vCPUs (AMD EPYC), summing to 1.7 min.", "r²SCAN single point (10 atoms, 144 k-points, spin-polarised, light settings): 10 s on 16 vCPUs (AMD EPYC).", "r²SCAN relaxation (5 atoms, 400 k-points, 5 steps): 21 s on 4 vCPUs (AMD EPYC).", "r²SCAN single point with band energies (5 atoms, 400 k-points, bands at 153 k-points): 18 s on 4 vCPUs (AMD EPYC).", "Together these used 13 vCPU-minutes."]}}